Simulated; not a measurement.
{"material": "P6₃mc MoN(10-10) on P-4m2 AlGaAs₂(001) [zincblende (100)]", "family": "metals on semiconductors and insulators", "design": {"substrate": "AlGaAs2", "film": "MoN", "fit": 1}, "method": "One abrupt interface between two stoichiometric slabs in vacuum, at 0 K, with the film strained to the substrate. Indices are on the axes of each space group's standard setting. Each crystal was relaxed beforehand in r²SCAN+rVV10 in VASP. The learned potential PET-MAD ranked its faces and endings, and with D3 chose the arrangement, and but for magnetic metals and some other magnets set the film's thinning and inner displacements and each slab's far face, which DFT holds as they are. r²SCAN+rVV10 in our DFT code (PAW, 480 eV, dipole correction) relaxed up to 6 Å on each side of the interface, and the same atoms of each slab alone, for up to three pairs of endings. The values are those of the pair with the highest work of separation less the cost of its two cuts, which is the potential's less what the bare slabs gain in DFT. That pair's bare film is then compared, by its shape, with a table, made once beforehand, of the substrates that this library's calculations relaxed for the same cut of its face. Here the most like of them lies clearly above the lowest in a cell that tiles this one, of those with no more paired anions. So the film is also started from that lowest slab, strained to fit, and relaxed and run in the same way as the search's. It ends 0.20 J/m² lower, so the work of separation, the film's bare levels and the dipole are that film's. Band edges are those of the unstrained bulk crystals in HSE06, plus any spin–orbit shift, lined up by the atoms' potentials in each slab's middle, and followed to the interface along any field there. The spin–orbit shifts of AlGaAs₂ are from r²SCAN in VASP.", "check_against_measurements": {"summary": "The barriers were compared with published measurements on 249 pairs, whatever face was measured and with a pair's two barriers related by its measured gap, and were 0.45 eV off for electrons and 0.53 for holes (root mean square), with the largest misses on wide gaps. Their differences between two substrates under one metal beat predicting none, though for electrons only narrowly without the gaps of over 5 eV, but those between two metals on one substrate didn't: they were 0.44 eV off against 0.38, though 70% of those measured at 0.2 eV or more had the right sign. The works were compared with those of 62 pairs, mostly from liquid drops on ceramics or glass and then raised by 28% (the median by which the solid metals' calculated surface energies exceed their liquids' measured surface tensions), and were 0.76 J/m² too high on average, most of all on nitrides, SiC and diamond, and their differences were worse than predicting none (1.04 against 0.54 J/m²). The dipole is unchecked. Where two metals' barriers were calculated to differ by 0.65 eV or more, the measured difference was typically a third of that, so a ranking of metals is the calculation's, and may not hold in real contacts. The 25 electron barriers that were calculated at 0.6 eV or less, with 1.5 eV or more for holes, were 0.5 eV too low on average. About a fifth of the library was added after this comparison: most of its magnets, ordered alloys and semimetals, every crystal of over 24 atoms, and those with Pr, Nd or a noble gas. Eleven electron barriers with those metals, seven of them Cr's, were then 0.77 eV off, or 0.43 without Cr on BN, which was 2.2 eV too low. Three more were stopped unfinished.", "properties": {"electron barrier": {"bar": "missed, with an error in a change of substrate of 0.63 eV, against a bar of 0.40 and 1.31 for predicting no change", "least_change_taken_as_resolved": "0.65 eV"}, "hole barrier": {"bar": "missed, with an error in a change of substrate of 0.80 eV, against a bar of 0.40 and 1.71 for predicting no change", "least_change_taken_as_resolved": "0.8 eV"}}, "failed": {"a barrier's change between two metals on one substrate": "an error of 0.44 eV, against a bar of 0.40 and 0.38 for predicting no change", "work of separation": "an error in a change of 1.04 J/m², against a bar of 0.45 and 0.54 for predicting no change"}}, "known_limit": "Against measurements of liquid metals on crystals with a gap, this method's works of separation did worse than predicting no change. They are those of ideal, clean faces, and can be many times the measured ones, above all on diamond, SiC and nitrides.", "warnings": ["Under this face, AlGaAs₂'s ordered cell has planes with unlike shares of Ga and Al, where a random alloy's are alike. So its bare levels and the values belong to this ordering and ending, and needn't be the alloy's.", "AlGaAs₂ is a small ordered cell, which stands for a crystal whose mixed atoms are usually disordered. Its gap and band edges may differ from a random one's by a few tenths of an eV.", "Nothing tests how far the two crystals would react in time, or whether this interface could be grown. Other faces, endings or oxygen contents can give very different values."], "caution": "Some of these results are doubtful; see the notes after them.", "substrate": {"formula": "AlGaAs2", "space_group": "P-4m2", "lattice_lengths_A": [3.996, 3.996, 5.672], "face": "(001)", "cells_in_the_ending": 2, "outer_planes_before_relaxing": "Ga, As₂ at 1.4 Å, Al₂ at 2.8 Å", "on_the_relaxed_bare_face": "each element's outermost atom lies at a depth of 0.0 Å for Ga, 0.1 Å for As and 1.6 Å for Al", "hse06_gap_eV": 1.75, "r2scan_rvv10_gap_without_spin_orbit_coupling_eV": 1.46, "spin_orbit_coupling_included": true, "bare_ionisation_energy_eV": 5.21, "bare_electron_affinity_eV": 3.46}, "film": {"formula": "MoN", "space_group": "P6_3mc", "lattice_lengths_A": [5.733, 5.733, 5.637], "face": "(10-10)", "cells_in_the_ending": 1, "outer_planes_before_relaxing": "N₂, Mo₄ at 0.8 Å, N₂ at 1.7 Å, N₂ at 2.5 Å", "on_the_relaxed_bare_face": "each element's outermost atom lies at a depth of 0.0 Å for N and 0.8 Å for Mo", "note": "The lattice lengths are the unstrained crystal's, and the bare levels the strained film's.", "bare_work_function_eV": 4.78}, "fit": "1 cell of MoN(10-10) on 2 of AlGaAs₂(001), with [1-210] along [110], in 31.9 Å² and 80 atoms; the film is strained by +0.2% and −1.4% in the plane and +1.0% along its normal", "values": {"electron_barrier_eV": 0.96, "hole_barrier_eV": 0.79, "work_of_separation_J_per_m2": 1.17, "shortest_distance_across_A": 1.9, "interface_dipole_eV": 0.36}, "standard_errors": {}, "definitions": {"electron_barrier_eV": "The substrate's conduction edge less the Fermi level.", "hole_barrier_eV": "The Fermi level less the substrate's valence edge.", "work_of_separation_J_per_m2": "The energy to part the interface into two relaxed slabs, with the film still strained.", "shortest_distance_across_A": "The shortest distance between an atom of the substrate and one of the film.", "interface_dipole_eV": "How far joining raises the film's levels against the substrate's, from where a common vacuum level puts them."}, "search": ["the learned potential PET-MAD, with D3's dispersion, relaxed 32 placings of 2 pairs of endings, and has a work of separation of 1.38 J/m² for this one, against its own bare slabs", "AlGaAs₂(001) is made neutral by a partly filled outer plane, and ends, before relaxing and in 2 cells of its face, in Ga, As₂ at 1.4 Å, Al₂ at 2.8 Å", "MoN ends, before relaxing and in one cell of its face, in N₂, Mo₄ at 0.8 Å, N₂ at 1.7 Å, N₂ at 2.5 Å", "AlGaAs₂'s indices are on its ordered cell's axes, and its (001) is the (100) face of its parent zincblende"], "other_endings": ["with MoN ending in another arrangement of the same planes, the search's own cells rank 0.01 J/m² behind in the same DFT, and that pair was taken no further", "another pair of endings ties with the first, in this ranking or in the potential's alone, so its values could have come first"], "bonding": "shortest distance across 1.90 Å (N–Ga, the film's atom first); contacts within 1.17 times their covalent radii and 0.7 Å of both atoms' shortest: N–Ga 3.1 per nm² at 1.90 Å, Mo–As 6.3 per nm² at 2.87–2.97 Å", "structure": {"cell_A": [[3.996, 3.996, 0.0], [-3.996, 3.996, 0.0], [0.0, 0.0, 50.4]], "symbols": "Ga As As Al Al As As Ga Ga As As Al Al As As Ga Ga As As Al Al As As Ga Ga As As Al Al As As Ga N N Mo Mo Mo Mo N N N N Mo Mo Mo Mo N N N N Mo Mo Mo Mo N N N N Mo Mo Mo Mo N N N N Mo Mo Mo Mo N N N N Mo Mo Mo Mo N N", "substrate_atoms": 32, "positions_from_the_learned_potential_A": [[4.0, 4.0, 7.24], [0.0, 5.71, 7.29], [-0.0, 2.28, 7.28], [-2.0, 5.99, 8.78], [2.0, 5.99, 8.78], [2.0, 3.99, 10.22], [-2.0, 3.99, 10.22], [0.0, 0.0, 11.63], [0.0, 4.0, 11.63], [0.0, 5.99, 13.05], [0.0, 2.0, 13.05], [2.0, 2.0, 14.47], [-2.0, 2.0, 14.47], [2.0, 4.0, 15.88], [-2.0, 4.0, 15.88], [0.0, 0.0, 17.3], [0.0, 4.0, 17.3], [0.0, 5.99, 18.72], [0.0, 2.0, 18.72], [2.0, 2.0, 20.14], [-2.0, 2.0, 20.14], [2.0, 4.0, 21.55], [-2.0, 4.0, 21.55], [-0.0, 7.99, 22.99], [-0.0, 4.0, 22.94], [0.04, 5.95, 24.39], [-0.03, 2.04, 24.39], [2.0, 2.01, 25.74], [2.0, 5.98, 25.88], [2.37, 3.9, 27.27], [-2.41, 4.09, 27.21], [-0.02, 4.02, 27.48], [1.03, 1.11, 43.15], [2.99, 3.15, 43.16], [-1.05, 5.26, 42.41], [-3.11, 3.19, 42.4], [-0.94, 1.12, 42.38], [1.02, 3.08, 42.38], [-1.02, 3.16, 41.91], [1.01, 5.13, 41.89], [2.01, 2.13, 40.84], [0.01, 0.13, 40.84], [-0.03, 2.17, 40.13], [1.98, 4.16, 40.12], [0.01, 6.11, 40.0], [-1.98, 4.13, 39.99], [0.04, 4.1, 39.19], [-1.96, 2.1, 39.2], [2.96, 3.17, 38.4], [0.92, 1.23, 38.41], [-2.98, 3.2, 37.68], [-1.05, 5.12, 37.66], [1.02, 3.2, 37.39], [-1.06, 1.12, 37.41], [0.91, 5.24, 36.67], [-1.06, 3.19, 36.68], [0.06, 0.08, 35.9], [2.05, 2.07, 35.87], [2.02, 4.14, 35.16], [-0.03, 2.11, 35.17], [-2.03, 4.11, 34.89], [0.02, 6.14, 34.89], [-1.95, 2.09, 34.16], [0.04, 4.08, 34.18], [0.94, 1.17, 33.38], [2.9, 3.23, 33.38], [-0.99, 5.19, 32.63], [-3.07, 3.12, 32.57], [-0.97, 1.18, 32.43], [0.96, 3.08, 32.43], [-1.08, 3.22, 31.71], [0.98, 5.13, 31.74], [2.04, 2.06, 30.78], [-0.03, 0.15, 30.81], [0.0, 2.19, 30.21], [1.91, 4.12, 30.15], [0.12, 6.14, 30.14], [-2.09, 3.97, 29.99], [-0.07, 4.19, 29.38], [-1.94, 2.04, 29.39]], "relaxed_positions_A": [[4.0, 4.0, 7.24], [0.0, 5.71, 7.29], [-0.0, 2.28, 7.28], [-2.0, 5.99, 8.78], [2.0, 5.99, 8.78], [2.0, 3.99, 10.22], [-2.0, 3.99, 10.22], [0.0, 0.0, 11.63], [0.0, 4.0, 11.63], [0.0, 5.99, 13.05], [0.0, 2.0, 13.05], [2.0, 2.0, 14.47], [-2.0, 2.0, 14.47], [2.0, 4.0, 15.88], [-2.0, 4.0, 15.88], [0.0, 0.0, 17.3], [0.0, 4.0, 17.3], [0.0, 5.99, 18.72], [0.0, 2.0, 18.72], [2.0, 2.0, 20.14], [-2.0, 2.0, 20.14], [2.0, 4.0, 21.55], [-2.0, 4.0, 21.55], [0.0, 7.99, 23.0], [-0.0, 4.0, 22.94], [0.04, 5.95, 24.39], [-0.04, 2.04, 24.39], [1.99, 2.01, 25.73], [2.0, 5.98, 25.92], [2.36, 3.88, 27.27], [-2.36, 4.09, 27.24], [0.0, 4.07, 27.54], [1.02, 1.13, 43.16], [2.98, 3.17, 43.17], [-1.05, 5.28, 42.42], [-3.12, 3.21, 42.42], [-0.95, 1.14, 42.39], [1.01, 3.1, 42.39], [-1.03, 3.18, 41.92], [1.0, 5.15, 41.9], [2.0, 2.15, 40.85], [0.0, 0.14, 40.85], [-0.03, 2.19, 40.14], [1.97, 4.18, 40.13], [-0.0, 6.13, 40.01], [-1.99, 4.15, 40.0], [0.04, 4.11, 39.2], [-1.97, 2.12, 39.21], [2.95, 3.19, 38.41], [0.91, 1.25, 38.42], [-2.98, 3.21, 37.69], [-1.06, 5.14, 37.67], [1.01, 3.21, 37.4], [-1.06, 1.14, 37.42], [0.9, 5.26, 36.69], [-1.07, 3.21, 36.69], [0.05, 0.1, 35.91], [2.04, 2.09, 35.88], [2.02, 4.16, 35.17], [-0.04, 2.13, 35.18], [-2.04, 4.13, 34.9], [0.02, 6.16, 34.9], [-1.96, 2.09, 34.17], [0.04, 4.1, 34.2], [0.91, 1.22, 33.38], [2.95, 3.2, 33.41], [-1.04, 5.12, 32.59], [-2.98, 3.17, 32.58], [-1.03, 1.1, 32.44], [1.04, 3.16, 32.45], [-1.01, 3.16, 31.76], [0.95, 5.18, 31.75], [2.04, 2.08, 30.69], [-0.03, 0.17, 30.79], [-0.02, 2.2, 30.25], [1.94, 4.14, 30.2], [0.14, 6.17, 30.16], [-2.06, 3.99, 30.09], [-0.04, 4.18, 29.43], [-1.93, 2.07, 29.42]], "largest_force_eV_per_A": 0.021}, "notes_on_the_results": {"warnings": ["AlGaAs₂'s bare levels, and so the dipole, are those of its partly filled plane, and may be far from a real surface's. So may the line-up, where the crystals hardly bond.", "Alone, the slab of AlGaAs₂ has rearranged, moving an atom of Ga by 1.2 Å, much as in the joined cell. Its bare levels are that slab's, and the work is measured against it.", "Alone, the slab of MoN has rearranged, moving an atom of N by 1.4 Å. Its bare levels are that slab's, and the work is measured against it.", "The joined cell is the search's own, and wasn't started again from the lower bare film, so it may not be the lowest. A lower one would have a higher work, and could have another line-up and dipole.", "The comparison with measurements had each search's own bare slabs and joined cell, so it doesn't test a work that is found this way."]}, "run_times": ["structure search with the learned potential PET-MAD and D3 (80 atoms): 168 s on 16 vCPUs (AMD EPYC).", "r²SCAN+rVV10 potentials and edges of a bulk crystal in our DFT code (4 atoms): 7 s on 16 vCPUs (Intel Xeon).", "HSE06 band edges of a bulk crystal in our DFT code (4 atoms): 9 s on 16 vCPUs (AMD EPYC).", "r²SCAN+rVV10 relaxation of a slab in our DFT code, 5 runs (32 to 80 atoms): 77 to 384 s each on 16 vCPUs (Intel Xeon).", "r²SCAN+rVV10 single point of a slab in our DFT code, 5 runs (32 to 80 atoms): 67 to 147 s each on 16 vCPUs (Intel Xeon).", "r²SCAN+rVV10 relaxation of the film that starts from the table's slab in our DFT code (48 atoms): 336 s on 16 vCPUs (Intel Xeon).", "r²SCAN+rVV10 single point of the film that starts from the table's slab in our DFT code (48 atoms): 51 s on 16 vCPUs (Intel Xeon).", "HSE06 band edges of AlGaAs₂, at listed points and over the zone, in our DFT code (4 atoms): 11 s on 16 vCPUs (AMD EPYC)."]}